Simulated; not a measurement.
{"series": "Adsorption of XeF2 on Si(100)", "what_changes": "how the surface is ended", "about": "These values are gathered from the members' own records, and the series may have further members that aren't given here. A pair of members is compared in the methods that have both. The methods disagree on it if two put it in opposite orders, each by more than any stated margin, and it's otherwise too close to tell if one is within that margin. Signs are counted likewise. A percentage is null where the mean size is within the margin. Agreement between methods doesn't show that they're right.", "quantities": [{"quantity": "adsorption energy, in eV", "methods_and_checks": ["Plane-wave PAW DFT, with one adsorbate in a periodic slab's cell. A learned potential proposed the poses, r²SCAN+rVV10 relaxed the best, and the other functionals took its lowest structure, which they relaxed again on metals and left as it was elsewhere, so another form may be lower in them. Each value is for the lowest structure found in which the adsorbate stays whole, counted from the clean slab and the free adsorbate, and is negative for binding. A member that reacted in every start, or in effect in its lowest structure, is missing. Reactions weren't searched for and no barrier was calculated, so a member with no remark on a lower product may be only metastable too. Members can also differ in their cell, as each one's coverage shows, and unlike surfaces in their slab's thickness and in how fully they're ended."], "members": [{"member": "Si(100)-(2×1), with one Cl on each dimer atom", "note": "0.8 per nm²; no bond to the surface; the search also met a lower product of a reaction, at -6.37 eV in r²SCAN+rVV10; its class is unchecked against measurements", "r²SCAN+rVV10": -0.29, "rev-vdW-DF2": -0.19, "RPBE-D3": 0.0, "HSE06-D3": -0.22, "ωB97M-V": -0.39}, {"member": "Si(100)-(2×1), with one F on each dimer atom", "note": "0.8 per nm²; no bond to the surface, reaching below the outermost atoms; the search also met a lower product of a reaction, at -7.22 eV in r²SCAN+rVV10; its class is unchecked against measurements", "r²SCAN+rVV10": -0.66, "rev-vdW-DF2": -0.57, "RPBE-D3": -0.43, "HSE06-D3": -0.61, "ωB97M-V": -0.73}, {"member": "Si(100)-(2×1), with one H on each dimer atom", "note": "0.8 per nm²; no bond to the surface; the search also met a lower product of a reaction, at -6.60 eV in r²SCAN+rVV10; its class is unchecked against measurements", "r²SCAN+rVV10": -0.24, "rev-vdW-DF2": -0.21, "RPBE-D3": -0.21, "HSE06-D3": -0.3, "ωB97M-V": -0.26}, {"member": "Si(100)-(2×1), with one NH₂ and one H on each dimer, and every NH₂ on the same side of the row", "note": "0.8 per nm²; hydrogen-bonded; the search also met a lower product of a reaction, at -6.95 eV in r²SCAN+rVV10; its class is unchecked against measurements", "r²SCAN+rVV10": -0.34, "rev-vdW-DF2": -0.28, "RPBE-D3": -0.28, "HSE06-D3": -0.34, "ωB97M-V": -0.33}, {"member": "Si(100)-(2×1), with one OH and one H on each dimer, and every OH on the same side of the row", "note": "0.8 per nm²; hydrogen-bonded; counted from a metastable form of the clean slab; the search also met a lower product of a reaction, at -7.21 eV in r²SCAN+rVV10; its class is unchecked against measurements", "r²SCAN+rVV10": -0.46, "rev-vdW-DF2": -0.41, "RPBE-D3": -0.35, "HSE06-D3": -0.45, "ωB97M-V": -0.45}], "agreement": {"margin": 0.05, "all methods": {"on_each_member's_sign": {"agree": 4, "disagree": 0, "too_close_to_tell": 1}, "on_each_pair's_order": {"agree": 7, "disagree": 2, "too_close_to_tell": 1}}, "rev-vdW-DF2 against r²SCAN+rVV10": {"on_each_member's_sign": {"agree": 5, "disagree": 0}, "on_each_pair's_order": {"agree": 8, "disagree": 0, "too_close_to_tell": 2}, "mean_difference": 0.066, "mean_absolute_difference_as_percent_of_the_mean_size": 16.6, "mean_absolute_difference_in_changes_between_members_as_percent_of_their_mean_size": 17.8}, "RPBE-D3 against r²SCAN+rVV10": {"on_each_member's_sign": {"agree": 4, "disagree": 0, "too_close_to_tell": 1}, "on_each_pair's_order": {"agree": 8, "disagree": 0, "too_close_to_tell": 2}, "mean_difference": 0.144, "mean_absolute_difference_as_percent_of_the_mean_size": 36.2, "mean_absolute_difference_in_changes_between_members_as_percent_of_their_mean_size": 68.3}, "HSE06-D3 against r²SCAN+rVV10": {"on_each_member's_sign": {"agree": 5, "disagree": 0}, "on_each_pair's_order": {"agree": 7, "disagree": 0, "too_close_to_tell": 3}, "mean_difference": 0.014, "mean_absolute_difference_as_percent_of_the_mean_size": 9.5, "mean_absolute_difference_in_changes_between_members_as_percent_of_their_mean_size": 30.7}, "ωB97M-V against r²SCAN+rVV10": {"on_each_member's_sign": {"agree": 5, "disagree": 0}, "on_each_pair's_order": {"agree": 8, "disagree": 0, "too_close_to_tell": 2}, "mean_difference": -0.034, "mean_absolute_difference_as_percent_of_the_mean_size": 10.6, "mean_absolute_difference_in_changes_between_members_as_percent_of_their_mean_size": 29.7}}}]}